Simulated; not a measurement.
{"series": "Clean interfaces of Cu(001) with liners and caps", "what_changes": "the partner, with the strain and turn that fit it", "about": "These values are gathered from the members' own records, and the series may have further members that aren't given here. A pair of members is compared in the methods that have both. The methods disagree on it if two put it in opposite orders, each by more than any stated margin, and it's otherwise too close to tell if one is within that margin. Signs are counted likewise. A percentage is null where the mean size is within the margin. Agreement between methods doesn't show that they're right.", "quantities": [{"quantity": "the work of adhesion, in J/m²", "methods_and_checks": ["The other methods are single points on those structures, scaled to their own volumes of the wire. This sort missed its lab check, of works of adhesion. Differences between pairs were off by 1.35 J/m², or 143% of their measured size. Ours was the weakest of the one to three interfaces that we calculated for a pair. Those are at 0 K, and their bare faces can be far more reactive than real ones, while most measurements were made hot."], "members": [{"member": "coincidence interface of Cu(001) with TiN(001)", "r²SCAN": 1.32, "r²SCAN+rVV10": 1.84, "PBEsol": 1.44, "RPBE": 0.73}, {"member": "coherent interface of Cu(001) with fcc Co(001)"}]}]}